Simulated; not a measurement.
{"formula": "Sr2LuPaO6", "space_group": "P2_1/c", "property": "effective masses", "method": {"name": "r²SCAN without spin–orbit coupling or phonons, as the bare bands' conductivity masses, averaged over each edge's carriers at 300 K", "program": "The DFT code and BoltzTraP2 26.3.1"}, "notes": ["A carrier's mass is the harmonic mean over directions.", "The distance to the next band is the least at one k-point, among the states within 0.1 eV of the edge.", "A density-of-states mass gives the effective density of states at 300 K, and can lie under the conductivity mass where a band isn't parabolic.", "r²SCAN puts lutetium's filled 4f level too high, so it may form the valence top here or mix into it, where a real crystal's doesn't.", "Values are capped at 50 mₑ. A heavier mass is only rough, and the interpolation's noise can make it far too light.", "In reality an actinide's 5f bands are much changed by spin–orbit coupling and by correlation, which are left out, so the figures for any edge that is made of them are only a rough guide.", "Coordinates of k are in the reciprocal axes of the conventional cell.", "The remaining notes are on the crystal's structure and ground state.", "Few compounds of Pa have been made, so a missing competing phase is likelier than usual.", "Where empty 5f levels set the gap, that in r²SCAN can be far narrower than a hybrid functional's, and we haven't tested it against measurement.", "With spin–orbit coupling a gap in r²SCAN is usually too narrow, so it needn't be nearer the real one than the gap without."], "caution": "Some of these results are doubtful; see the notes after them.", "values": {"electron_mass_mₑ": 39, "electron_masses_by_direction_mₑ": {"at 9° from the normal to the bc plane": 22, "along b": "over 50", "at 9° from c": "over 50"}, "electron_density_of_states_mass_mₑ": 17, "effective_density_of_conduction_states_at_300_K_per_cm3": 1.8e+21, "conduction_bottom_at": "zone-boundary point k = (0.5, 0, −1)", "distance_to_the_next_conduction_band_eV": 0.0, "hole_mass_mₑ": 1.5, "hole_masses_by_direction_mₑ": {"along b": 1.3, "at 8° from a": 1.5, "at 8° from the normal to the ab plane": 2.0}, "hole_density_of_states_mass_mₑ": 4.3, "effective_density_of_valence_states_at_300_K_per_cm3": 2.3e+20, "valence_top_at": "Γ", "distance_to_the_next_valence_band_eV": 0.0}, "structure": {"cell": {"a": 5.94, "b": 6.063, "c": 10.352, "beta": 125.18}, "sites": [["Sr", "4e", 0.261, 0.0433, 0.7495], ["Lu", "2a", 0, 0, 0], ["Pa", "2d", 0.5, 0, 0.5], ["O", "4e", 0.1542, 0.0358, 0.2523], ["O", "4e", 0.257, 0.7022, 0.0509], ["O", "4e", 0.3516, 0.208, 0.0536]], "relaxed_in": "r²SCAN", "starting_structure": "a guess, made by putting other elements into a known structure and scaling its cell"}, "ground_state": {"method": "r²SCAN", "program": "dft", "energy_above_hull_meV_per_atom": 0, "magnetic_order": "none"}, "notes_on_the_results": {"notes": ["Electrons, whose edge lies at the zone-boundary point k = (0.5, 0, −1): 21.5 mₑ at 9° from the normal to the bc plane, 67 along b and 68 at 9° from c, with a harmonic mean of 39.4. Their density-of-states mass, with all bands and valleys, is 17.5 mₑ. At the edge's own wavevector, the next band lies 0.06 eV higher. Among the states within 0.1 eV of the edge, that vertical distance falls to zero.", "With spin–orbit coupling the valence top is at the zone-boundary point k = (0.5, 0.5, −0.5), so the holes' masses may differ from these."], "on_the_method": {"known_error": "We have no test on bands as narrow as its electrons', whose masses depend strongly on the functional, and whose real carriers often hop as small polarons."}}, "run_times": {"this_property": ["r²SCAN single point with band energies, 6 runs (20 atoms, 36 k-points): from 10 s (bands at 63 k-points) to 52 s (bands at 320 k-points) on 16 vCPUs (Intel Xeon), summing to 2.9 min.", "BoltzTraP2, band interpolation and Boltzmann transport (20 atoms, 8 bands, 748 irreducible k-points): 27 s on 4 vCPUs (AMD EPYC).", "Together these used 48 vCPU-minutes."]}}